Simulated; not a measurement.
{"series": "Wet etching by peracetic acid with HF, as an oxidant, with 3 further water molecules: M(OH)₂ with two M′H₃ groups, one of which leaves", "what_changes": "the elements M and M′", "about": "These values are gathered from the members' own records, and the series may have further members that aren't given here. A pair of members is compared in the methods that have both. The methods disagree on it if two put it in opposite orders, each by more than any stated margin, and it's otherwise too close to tell if one is within that margin. Signs are counted likewise. A percentage is null where the mean size is within the margin. Agreement between methods doesn't show that they're right.", "quantities": [{"quantity": "the free-energy barrier at 25 °C, in kJ/mol, as the largest rise from the separate reactants, their complex or an intermediate", "methods_and_checks": ["Each cluster is a free molecule, whose name gives the bond that breaks after a dash, or as atoms 1 and 2 of its SMILES, and one step's rate isn't a film's etch rate. The functionals' values are def2-TZVPD single points by PySCF 2.15.1, in SMD water unless another continuum is named, on B3LYP-D4's structures, which a learned potential proposed, and with B3LYP-D4's vibrations. Any CCSD(T) is Psi4 1.11's DLPNO, with MP2's correction to the basis limit and ωB97M-V's solvation. The separate reactants are the cluster alone, and the etchant with its waters, each at 1 mol/L but for water, which is pure. Every method's barrier is along the path whose top is the lowest found by ωB97M-V, though it may start from a minimum beside that path, and every method's highest free energy is on that same path, which needn't be the lowest by the other methods. These calculations missed their check against measurements. ωB97M-V's barriers are 13 kJ/mol (17%) off on average for molecules in water, and order 49 of 53 clearly different pairs rightly, but its differences are about as far off as the measured ones are large. Against films' etch rates it's 27 kJ/mol (30%) off for Si, Ge and their compounds, and 44 (54%) too low for metals' oxides. It orders only 24 of 35 clear pairs of films rightly, and wrongly makes nitride faster than silica in dilute HF, and Ge slower than Si in H₂O₂.", "In our oxidations by peroxides, ωB97M-V is on average 14 kJ/mol (about 12% of the barrier) above CCSD(T) at 100 highest saddles whose O–O is over 1.7 Å, by up to 49, but on average level with it at 292 shorter ones. So a barrier with a long O–O is probably too high, and its choice between two mechanisms with unlike O–O lengths is unreliable.", "The products' complex is the lowest oxidised form that was found, which may lie further steps beyond the last saddle.", "The etchant's parts start together, and the cost of bringing them together from a dilute bath is left out."], "members": [{"member": "Si(SiH₃)(OH)₂–SiH₃", "note": "Oxidation in several steps. Its zero leaves out the coming together of C₂H₄O₃ and HF from a dilute bath, whose free energy is +7 kJ/mol by ωB97M-V at 1 mol/L, from three waters round each.", "ωB97M-V": 79.2, "PBE0-D3(BJ)": 65.7, "r²SCAN-D4": 56.8, "LC-ωPBE-D3(BJ)": 92.0, "ωB97M-V in C-PCM": 83.3}, {"member": "Si(GeH₃)(OH)₂–GeH₃", "note": "Oxidation in several steps. Its zero leaves out the coming together of C₂H₄O₃ and HF from a dilute bath, whose free energy is +7 kJ/mol by ωB97M-V at 1 mol/L, from three waters round each.", "ωB97M-V": 81.5, "PBE0-D3(BJ)": 69.9, "r²SCAN-D4": 58.3, "LC-ωPBE-D3(BJ)": 97.2, "ωB97M-V in C-PCM": 83.4}, {"member": "Ge(SiH₃)(OH)₂–SiH₃", "note": "Oxidation in several steps. Its zero leaves out the coming together of C₂H₄O₃ and HF from a dilute bath, whose free energy is +7 kJ/mol by ωB97M-V at 1 mol/L, from three waters round each.", "ωB97M-V": 78.8, "PBE0-D3(BJ)": 76.1, "LC-ωPBE-D3(BJ)": 87.2, "ωB97M-V in C-PCM": 84.8}, {"member": "Ge(GeH₃)(OH)₂–GeH₃", "note": "Oxidation in several steps. Its zero leaves out the coming together of C₂H₄O₃ and HF from a dilute bath, whose free energy is +7 kJ/mol by ωB97M-V at 1 mol/L, from three waters round each. Its record lists a doubt.", "ωB97M-V": 95.2, "PBE0-D3(BJ)": 74.0, "r²SCAN-D4": 54.6, "LC-ωPBE-D3(BJ)": 117.5, "ωB97M-V in C-PCM": 93.8}]}, {"quantity": "the path's highest free energy above the separate reactants at 25 °C, in kJ/mol", "methods_and_checks": ["Each cluster is a free molecule, whose name gives the bond that breaks after a dash, or as atoms 1 and 2 of its SMILES, and one step's rate isn't a film's etch rate. The functionals' values are def2-TZVPD single points by PySCF 2.15.1, in SMD water unless another continuum is named, on B3LYP-D4's structures, which a learned potential proposed, and with B3LYP-D4's vibrations. Any CCSD(T) is Psi4 1.11's DLPNO, with MP2's correction to the basis limit and ωB97M-V's solvation. The separate reactants are the cluster alone, and the etchant with its waters, each at 1 mol/L but for water, which is pure. Every method's barrier is along the path whose top is the lowest found by ωB97M-V, though it may start from a minimum beside that path, and every method's highest free energy is on that same path, which needn't be the lowest by the other methods. These calculations missed their check against measurements. ωB97M-V's barriers are 13 kJ/mol (17%) off on average for molecules in water, and order 49 of 53 clearly different pairs rightly, but its differences are about as far off as the measured ones are large. Against films' etch rates it's 27 kJ/mol (30%) off for Si, Ge and their compounds, and 44 (54%) too low for metals' oxides. It orders only 24 of 35 clear pairs of films rightly, and wrongly makes nitride faster than silica in dilute HF, and Ge slower than Si in H₂O₂.", "In our oxidations by peroxides, ωB97M-V is on average 14 kJ/mol (about 12% of the barrier) above CCSD(T) at 100 highest saddles whose O–O is over 1.7 Å, by up to 49, but on average level with it at 292 shorter ones. So a barrier with a long O–O is probably too high, and its choice between two mechanisms with unlike O–O lengths is unreliable.", "The products' complex is the lowest oxidised form that was found, which may lie further steps beyond the last saddle.", "The etchant's parts start together, and the cost of bringing them together from a dilute bath is left out."], "members": [{"member": "Si(SiH₃)(OH)₂–SiH₃", "ωB97M-V": 79.2, "PBE0-D3(BJ)": 65.7, "r²SCAN-D4": 56.8, "LC-ωPBE-D3(BJ)": 92.0, "ωB97M-V in C-PCM": 83.3}, {"member": "Si(GeH₃)(OH)₂–GeH₃", "ωB97M-V": 81.5, "PBE0-D3(BJ)": 69.9, "r²SCAN-D4": 58.3, "LC-ωPBE-D3(BJ)": 97.2, "ωB97M-V in C-PCM": 83.4}, {"member": "Ge(SiH₃)(OH)₂–SiH₃", "ωB97M-V": 78.8, "PBE0-D3(BJ)": 76.1, "LC-ωPBE-D3(BJ)": 87.2, "ωB97M-V in C-PCM": 84.8}, {"member": "Ge(GeH₃)(OH)₂–GeH₃", "ωB97M-V": 95.2, "PBE0-D3(BJ)": 74.0, "r²SCAN-D4": 54.6, "LC-ωPBE-D3(BJ)": 117.5, "ωB97M-V in C-PCM": 93.8}]}]}